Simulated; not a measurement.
{"series": "Diffusion of Cu in place of Ti, with one Ti vacancy, along grain boundaries of TiN (rock salt)", "what_changes": "the boundary", "about": "These values are gathered from the members' own records, and the series may have further members that aren't given here. A pair of members is compared in the methods that have both. The methods disagree on it if two put it in opposite orders, each by more than any stated margin, and it's otherwise too close to tell if one is within that margin. Signs are counted likewise. A percentage is null where the mean size is within the margin. Agreement between methods doesn't show that they're right.", "quantities": [{"quantity": "migration barrier in the easiest direction, in eV", "methods_and_checks": ["r²SCAN forms and saddles in the DFT code, from a learned potential's search, with the other methods as single points on those structures, scaled to their own lattices. They're at 0 K, with one defect in a small periodic cell. Each migration barrier counts from the lowest state in its own cell, so a boundary that binds the mover can have a higher one than the crystal and still carry more. A migration barrier leaves out the cost of forming the defect. No antisites were sought. Too few measurements could be compared to pass or fail our migration barriers in conducting compounds. The mean error of r²SCAN was 1.56 eV for 3 loosely measured activation energies of guests in films of TiN (205% of their size, with all of ours too high). Such measurements disagree widely, and a film may have open gaps between its grains."], "members": [{"member": "Σ3 (111)[1-10] symmetric tilt boundary", "r²SCAN": 3.01, "PBEsol": 3.12, "RPBE": 2.8}, {"member": "Σ5 (210)[001] symmetric tilt boundary", "r²SCAN": 2.83, "PBEsol": 3.1, "RPBE": 2.56}, {"member": "Σ5 (310)[001] symmetric tilt boundary", "r²SCAN": 3.0, "PBEsol": 3.18, "RPBE": 2.63}, {"member": "Σ13 (320)[001] symmetric tilt boundary", "r²SCAN": 2.78, "PBEsol": 2.9, "RPBE": 2.68}, {"member": "Σ17 (410)[001] symmetric tilt boundary", "r²SCAN": 2.84, "PBEsol": 3.06, "RPBE": 2.83}, {"member": "Σ13 (510)[001] symmetric tilt boundary", "r²SCAN": 2.78, "PBEsol": 2.83, "RPBE": 2.56}, {"member": "Σ5 (001) twist boundary", "r²SCAN": 2.28, "PBEsol": 2.21, "RPBE": 2.12}, {"member": "Σ3 (112)[1-10] symmetric tilt boundary", "r²SCAN": 2.91, "PBEsol": 2.93, "RPBE": 2.58}, {"member": "Σ9 (221)[1-10] symmetric tilt boundary", "r²SCAN": 2.89, "PBEsol": 3.0, "RPBE": 2.69}, {"member": "Σ7 (321)[-111] symmetric tilt boundary", "r²SCAN": 3.01, "PBEsol": 3.19, "RPBE": 2.83}, {"member": "Σ11 (113)[1-10] symmetric tilt boundary", "r²SCAN": 1.93, "PBEsol": 1.85, "RPBE": 1.81}], "agreement": {"margin": 0.05, "all methods": {"on_each_member's_sign": {"agree": 11, "disagree": 0}, "on_each_pair's_order": {"agree": 33, "disagree": 8, "too_close_to_tell": 14}}, "PBEsol against r²SCAN": {"on_each_member's_sign": {"agree": 11, "disagree": 0}, "on_each_pair's_order": {"agree": 41, "disagree": 3, "too_close_to_tell": 11}, "mean_difference": 0.101, "mean_absolute_difference_as_percent_of_the_mean_size": 4.7, "mean_absolute_difference_in_changes_between_members_as_percent_of_their_mean_size": 39.4}, "RPBE against r²SCAN": {"on_each_member's_sign": {"agree": 11, "disagree": 0}, "on_each_pair's_order": {"agree": 35, "disagree": 4, "too_close_to_tell": 16}, "mean_difference": -0.197, "mean_absolute_difference_as_percent_of_the_mean_size": 7.2, "mean_absolute_difference_in_changes_between_members_as_percent_of_their_mean_size": 35.7}}}, {"quantity": "segregation energy of the lowest state, in eV (negative where it's bound)", "methods_and_checks": ["r²SCAN forms and saddles in the DFT code, from a learned potential's search, with the other methods as single points on those structures, scaled to their own lattices. They're at 0 K, with one defect in a small periodic cell. Each migration barrier counts from the lowest state in its own cell, so a boundary that binds the mover can have a higher one than the crystal and still carry more. A migration barrier leaves out the cost of forming the defect. No antisites were sought. Too few measurements could be compared to pass or fail our migration barriers in conducting compounds. The mean error of r²SCAN was 1.56 eV for 3 loosely measured activation energies of guests in films of TiN (205% of their size, with all of ours too high). Such measurements disagree widely, and a film may have open gaps between its grains. The perfect crystal's energy, from which a segregation energy counts, is corrected to a cell of 432 sites, by r²SCAN's change there, in every method. "], "members": [{"member": "Σ3 (111)[1-10] symmetric tilt boundary", "r²SCAN": 0.19, "PBEsol": 0.12, "RPBE": 0.15}, {"member": "Σ5 (210)[001] symmetric tilt boundary", "r²SCAN": -1.19, "PBEsol": -1.22, "RPBE": -1.17}, {"member": "Σ5 (310)[001] symmetric tilt boundary", "r²SCAN": -1.45, "PBEsol": -1.48, "RPBE": -1.45}, {"member": "Σ13 (320)[001] symmetric tilt boundary", "r²SCAN": -1.86, "PBEsol": -1.78, "RPBE": -1.86}, {"member": "Σ17 (410)[001] symmetric tilt boundary", "r²SCAN": -1.52, "PBEsol": -1.42, "RPBE": -1.53}, {"member": "Σ13 (510)[001] symmetric tilt boundary", "r²SCAN": -1.42, "PBEsol": -1.29, "RPBE": -1.37}, {"member": "Σ5 (001) twist boundary", "r²SCAN": -2.09, "PBEsol": -2.18, "RPBE": -2.06}, {"member": "Σ3 (112)[1-10] symmetric tilt boundary", "r²SCAN": -1.74, "PBEsol": -1.8, "RPBE": -1.68}, {"member": "Σ9 (221)[1-10] symmetric tilt boundary", "r²SCAN": -2.73, "PBEsol": -2.77, "RPBE": -2.61}, {"member": "Σ7 (321)[-111] symmetric tilt boundary", "r²SCAN": -1.67, "PBEsol": -1.79, "RPBE": -1.74}, {"member": "Σ11 (113)[1-10] symmetric tilt boundary", "r²SCAN": -2.09, "PBEsol": -2.17, "RPBE": -1.99}], "agreement": {"margin": 0.05, "all methods": {"on_each_member's_sign": {"agree": 11, "disagree": 0}, "on_each_pair's_order": {"agree": 49, "disagree": 2, "too_close_to_tell": 4}}, "PBEsol against r²SCAN": {"on_each_member's_sign": {"agree": 11, "disagree": 0}, "on_each_pair's_order": {"agree": 49, "disagree": 1, "too_close_to_tell": 5}, "mean_difference": -0.0191, "mean_absolute_difference_as_percent_of_the_mean_size": 4.6, "mean_absolute_difference_in_changes_between_members_as_percent_of_their_mean_size": 12.2}, "RPBE against r²SCAN": {"on_each_member's_sign": {"agree": 11, "disagree": 0}, "on_each_pair's_order": {"agree": 52, "disagree": 1, "too_close_to_tell": 2}, "mean_difference": 0.0236, "mean_absolute_difference_as_percent_of_the_mean_size": 2.8, "mean_absolute_difference_in_changes_between_members_as_percent_of_their_mean_size": 8.7}}}, {"quantity": "migration barrier in the easiest direction less the perfect crystal's, in eV", "methods_and_checks": ["r²SCAN forms and saddles in the DFT code, from a learned potential's search, with the other methods as single points on those structures, scaled to their own lattices. They're at 0 K, with one defect in a small periodic cell. Each migration barrier counts from the lowest state in its own cell, so a boundary that binds the mover can have a higher one than the crystal and still carry more. A migration barrier leaves out the cost of forming the defect. No antisites were sought. Too few measurements could be compared to pass or fail our migration barriers in conducting compounds. The mean error of r²SCAN was 1.56 eV for 3 loosely measured activation energies of guests in films of TiN (205% of their size, with all of ours too high). Such measurements disagree widely, and a film may have open gaps between its grains."], "members": [{"member": "Σ3 (111)[1-10] symmetric tilt boundary", "r²SCAN": 0.1, "PBEsol": 0.12, "RPBE": 0.18}, {"member": "Σ5 (210)[001] symmetric tilt boundary", "r²SCAN": -0.08, "PBEsol": 0.11, "RPBE": -0.06}, {"member": "Σ5 (310)[001] symmetric tilt boundary", "r²SCAN": 0.09, "PBEsol": 0.18, "RPBE": 0.02}, {"member": "Σ13 (320)[001] symmetric tilt boundary", "r²SCAN": -0.13, "PBEsol": -0.09, "RPBE": 0.06}, {"member": "Σ17 (410)[001] symmetric tilt boundary", "r²SCAN": -0.06, "PBEsol": 0.07, "RPBE": 0.21}, {"member": "Σ13 (510)[001] symmetric tilt boundary", "r²SCAN": -0.13, "PBEsol": -0.16, "RPBE": -0.05}, {"member": "Σ5 (001) twist boundary", "r²SCAN": -0.63, "PBEsol": -0.78, "RPBE": -0.49}, {"member": "Σ3 (112)[1-10] symmetric tilt boundary", "r²SCAN": 0.01, "PBEsol": -0.07, "RPBE": -0.04}, {"member": "Σ9 (221)[1-10] symmetric tilt boundary", "r²SCAN": -0.02, "PBEsol": 0.0, "RPBE": 0.08}, {"member": "Σ7 (321)[-111] symmetric tilt boundary", "r²SCAN": 0.1, "PBEsol": 0.2, "RPBE": 0.21}, {"member": "Σ11 (113)[1-10] symmetric tilt boundary", "r²SCAN": -0.98, "PBEsol": -1.14, "RPBE": -0.81}], "agreement": {"margin": 0.05, "all methods": {"on_each_member's_sign": {"agree": 4, "disagree": 3, "too_close_to_tell": 4}, "on_each_pair's_order": {"agree": 34, "disagree": 8, "too_close_to_tell": 13}}, "PBEsol against r²SCAN": {"on_each_member's_sign": {"agree": 7, "disagree": 2, "too_close_to_tell": 2}, "on_each_pair's_order": {"agree": 40, "disagree": 3, "too_close_to_tell": 12}, "mean_difference": 0.0155, "mean_absolute_difference_as_percent_of_the_mean_size": 43.3, "mean_absolute_difference_in_changes_between_members_as_percent_of_their_mean_size": 39.4}, "RPBE against r²SCAN": {"on_each_member's_sign": {"agree": 5, "disagree": 2, "too_close_to_tell": 4}, "on_each_pair's_order": {"agree": 36, "disagree": 4, "too_close_to_tell": 15}, "mean_difference": 0.0945, "mean_absolute_difference_as_percent_of_the_mean_size": 54.9, "mean_absolute_difference_in_changes_between_members_as_percent_of_their_mean_size": 35.0}}}, {"quantity": "activation energy of that mover's dilute flux in the easiest direction less the perfect crystal's, in eV (with the segregation energy counted)", "methods_and_checks": ["r²SCAN forms and saddles in the DFT code, from a learned potential's search, with the other methods as single points on those structures, scaled to their own lattices. They're at 0 K, with one defect in a small periodic cell. Each migration barrier counts from the lowest state in its own cell, so a boundary that binds the mover can have a higher one than the crystal and still carry more. A migration barrier leaves out the cost of forming the defect. No antisites were sought. Too few measurements could be compared to pass or fail our migration barriers in conducting compounds. The mean error of r²SCAN was 1.56 eV for 3 loosely measured activation energies of guests in films of TiN (205% of their size, with all of ours too high). Such measurements disagree widely, and a film may have open gaps between its grains. The perfect crystal's energy, from which a segregation energy counts, is corrected to a cell of 432 sites, by r²SCAN's change there, in every method. "], "members": [{"member": "Σ3 (111)[1-10] symmetric tilt boundary", "r²SCAN": 0.29, "PBEsol": 0.24, "RPBE": 0.33}, {"member": "Σ5 (210)[001] symmetric tilt boundary", "r²SCAN": -1.27, "PBEsol": -1.12, "RPBE": -1.23}, {"member": "Σ5 (310)[001] symmetric tilt boundary", "r²SCAN": -1.35, "PBEsol": -1.3, "RPBE": -1.43}, {"member": "Σ13 (320)[001] symmetric tilt boundary", "r²SCAN": -1.99, "PBEsol": -1.87, "RPBE": -1.8}, {"member": "Σ17 (410)[001] symmetric tilt boundary", "r²SCAN": -1.59, "PBEsol": -1.35, "RPBE": -1.32}, {"member": "Σ13 (510)[001] symmetric tilt boundary", "r²SCAN": -1.55, "PBEsol": -1.45, "RPBE": -1.43}, {"member": "Σ5 (001) twist boundary", "r²SCAN": -2.72, "PBEsol": -2.96, "RPBE": -2.55}, {"member": "Σ3 (112)[1-10] symmetric tilt boundary", "r²SCAN": -1.73, "PBEsol": -1.87, "RPBE": -1.72}, {"member": "Σ9 (221)[1-10] symmetric tilt boundary", "r²SCAN": -2.75, "PBEsol": -2.77, "RPBE": -2.53}, {"member": "Σ7 (321)[-111] symmetric tilt boundary", "r²SCAN": -1.57, "PBEsol": -1.59, "RPBE": -1.53}, {"member": "Σ11 (113)[1-10] symmetric tilt boundary", "r²SCAN": -3.07, "PBEsol": -3.31, "RPBE": -2.8}], "agreement": {"margin": 0.05, "all methods": {"on_each_member's_sign": {"agree": 11, "disagree": 0}, "on_each_pair's_order": {"agree": 48, "disagree": 1, "too_close_to_tell": 6}}, "PBEsol against r²SCAN": {"on_each_member's_sign": {"agree": 11, "disagree": 0}, "on_each_pair's_order": {"agree": 49, "disagree": 0, "too_close_to_tell": 6}, "mean_difference": -0.00455, "mean_absolute_difference_as_percent_of_the_mean_size": 6.9, "mean_absolute_difference_in_changes_between_members_as_percent_of_their_mean_size": 18.3}, "RPBE against r²SCAN": {"on_each_member's_sign": {"agree": 11, "disagree": 0}, "on_each_pair's_order": {"agree": 49, "disagree": 1, "too_close_to_tell": 5}, "mean_difference": 0.117, "mean_absolute_difference_as_percent_of_the_mean_size": 7.3, "mean_absolute_difference_in_changes_between_members_as_percent_of_their_mean_size": 13.5}}}]}